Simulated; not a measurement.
{"series": "Single impacts of Ar at 50 eV on Si(100)-(2×1), with one Br on each dimer atom, aimed at point 1 of an evenly scattered sequence", "what_changes": "the angle from the normal", "about": "These values are gathered from the members' own records, and the series may have further members that aren't given here. A pair of members is compared in the methods that have both. The methods disagree on it if two put it in opposite orders, each by more than any stated margin, and it's otherwise too close to tell if one is within that margin. Signs are counted likewise. A percentage is null where the mean size is within the margin. Agreement between methods doesn't show that they're right.", "quantities": [{"quantity": "the share of its energy that the projectile takes away, in %", "methods_and_checks": ["Each value is from one trajectory of a neutral atom into a slab at rest, by Born–Oppenheimer dynamics in VASP in the functional that is named. It hasn't been checked against measurements. The periodic cells are small, which can change what leaves and the damage. Such cells were tested against much larger ones with Ar, on a learned potential. Where either cell lost an atom off its top, both lost as many in about 70%. The counts of broken bonds differed by 28% of their mean. Bonds are judged by distance."], "members": [{"member": "0°", "note": "In r²SCAN: The Ar is reflected, and keeps 1.61 eV (3.2% of its energy). Knocked off the top: Br. Once relaxed, atoms of the slab that have moved by over 1 Å: 1 Br (it began 2.1 Å above the host's top). The furthest move is 6.00 Å. Bonds between its remaining atoms that are broken: 1 Si–Br. New ones: 1 Si–Br (2.52 Å).", "r²SCAN": 3.2}, {"member": "30°", "note": "In r²SCAN: The Ar is reflected, and keeps 1.62 eV (3.2% of its energy). Knocked off the top: Br. Once relaxed, the slab's remaining atoms are within 0.3 Å of their places, and no bond between them is broken or new.", "r²SCAN": 3.2, "PBEsol": 2.8, "RPBE": 4.0}, {"member": "55°", "note": "In r²SCAN: The Ar is reflected, and keeps 0.93 eV (1.9% of its energy). Knocked off the top: Br and Br. Once relaxed, atoms of the slab that have moved by over 1 Å: 1 Br (it began 2.1 Å above the host's top), of which 1 took a like atom's place. The furthest move is 3.60 Å. Bonds between its remaining atoms that are broken: 1 Si–Br. New ones: 1 Si–Br (2.23 Å). Its own record lists a doubt.", "r²SCAN": 1.9}, {"member": "75°", "note": "In r²SCAN: The Ar is reflected, and keeps 47.32 eV (94.6% of its energy). Nothing else leaves within 188 fs. No bond is left broken or new.", "r²SCAN": 94.6}]}, {"quantity": "the projectile's greatest depth beneath the host's highest atom, in Å", "methods_and_checks": ["Each value is from one trajectory of a neutral atom into a slab at rest, by Born–Oppenheimer dynamics in VASP in the functional that is named. It hasn't been checked against measurements."], "members": [{"member": "0°", "r²SCAN": -0.45}, {"member": "30°", "r²SCAN": 0.49, "PBEsol": 0.78, "RPBE": 0.44}, {"member": "55°", "note": "Its own record lists a doubt.", "r²SCAN": -1.09}, {"member": "75°", "r²SCAN": -3.8}]}, {"quantity": "the greatest kinetic energy of any of the slab's atoms, in eV", "methods_and_checks": ["Each value is from one trajectory of a neutral atom into a slab at rest, by Born–Oppenheimer dynamics in VASP in the functional that is named. It hasn't been checked against measurements."], "members": [{"member": "0°", "r²SCAN": 18.78}, {"member": "30°", "r²SCAN": 24.29, "PBEsol": 25.77, "RPBE": 24.55}, {"member": "55°", "note": "Its own record lists a doubt.", "r²SCAN": 13.91}, {"member": "75°", "r²SCAN": 1.13}]}, {"quantity": "the potential energy at the step with the greatest force on the projectile, in eV", "methods_and_checks": ["Single points in VASP on structures from one r²SCAN trajectory for each member, counted from the slab at rest and the projectile far away. All the methods share those structures, and what an impact leaves is partly chance, so their agreement doesn't make a jump between members a trend. No such energy has been checked against a measurement."], "members": [{"member": "0°", "r²SCAN": 22.55, "r²SCAN+rVV10": 22.38, "PBEsol": 21.35, "RPBE": 22.67}, {"member": "30°", "r²SCAN": 24.97, "r²SCAN+rVV10": 24.78, "PBEsol": 23.8, "RPBE": 25.57}, {"member": "55°", "note": "Its own record lists a doubt.", "r²SCAN": 19.03, "r²SCAN+rVV10": 18.85, "PBEsol": 17.74, "RPBE": 19.24}, {"member": "75°", "r²SCAN": 4.67, "r²SCAN+rVV10": 4.56, "PBEsol": 4.2, "RPBE": 4.96}], "agreement": {"margin": 0.2, "all methods": {"on_each_member's_sign": {"agree": 4, "disagree": 0}, "on_each_pair's_order": {"agree": 6, "disagree": 0}}, "r²SCAN+rVV10 against r²SCAN": {"on_each_member's_sign": {"agree": 4, "disagree": 0}, "on_each_pair's_order": {"agree": 6, "disagree": 0}, "mean_difference": -0.162, "mean_absolute_difference_as_percent_of_the_mean_size": 0.9, "mean_absolute_difference_in_changes_between_members_as_percent_of_their_mean_size": 0.4}, "PBEsol against r²SCAN": {"on_each_member's_sign": {"agree": 4, "disagree": 0}, "on_each_pair's_order": {"agree": 6, "disagree": 0}, "mean_difference": -1.03, "mean_absolute_difference_as_percent_of_the_mean_size": 5.8, "mean_absolute_difference_in_changes_between_members_as_percent_of_their_mean_size": 3.9}, "RPBE against r²SCAN": {"on_each_member's_sign": {"agree": 4, "disagree": 0}, "on_each_pair's_order": {"agree": 6, "disagree": 0}, "mean_difference": 0.305, "mean_absolute_difference_as_percent_of_the_mean_size": 1.7, "mean_absolute_difference_in_changes_between_members_as_percent_of_their_mean_size": 2.4}}}, {"quantity": "the lasting energy of the relaxed slab and of all that left it, in eV", "methods_and_checks": ["Single points in VASP on structures from one r²SCAN trajectory for each member, counted from the slab at rest and the projectile far away. All the methods share those structures, and what an impact leaves is partly chance, so their agreement doesn't make a jump between members a trend. No such energy has been checked against a measurement. The periodic cells are small, which can change what leaves and the damage. Such cells were tested against much larger ones with Ar, on a learned potential. Where either cell lost an atom off its top, both lost as many in about 70%. The counts of broken bonds differed by 28% of their mean. Bonds are judged by distance."], "members": [{"member": "0°", "note": "One k-point couples the damage to its periodic images, so each method's value includes +0.09 eV, by which a shifted 2×2 mesh changes r²SCAN's on the same structures.", "r²SCAN": 6.33, "r²SCAN+rVV10": 6.41, "PBEsol": 6.01, "RPBE": 5.98}, {"member": "30°", "note": "One k-point couples the damage to its periodic images, so each method's value includes +0.05 eV, by which a shifted 2×2 mesh changes r²SCAN's on the same structures.", "r²SCAN": 3.51, "r²SCAN+rVV10": 3.66, "PBEsol": 3.72, "RPBE": 3.19}, {"member": "55°", "note": "One k-point couples the damage to its periodic images, so each method's value includes +0.07 eV, by which a shifted 2×2 mesh changes r²SCAN's on the same structures. Its own record lists a doubt.", "r²SCAN": 7.01, "r²SCAN+rVV10": 7.32, "PBEsol": 7.44, "RPBE": 6.23}, {"member": "75°", "note": "No bond is left broken or new."}], "agreement": {"margin": 0.3, "all methods": {"on_each_member's_sign": {"agree": 3, "disagree": 0}, "on_each_pair's_order": {"agree": 2, "disagree": 0, "too_close_to_tell": 1}}, "r²SCAN+rVV10 against r²SCAN": {"on_each_member's_sign": {"agree": 3, "disagree": 0}, "on_each_pair's_order": {"agree": 3, "disagree": 0}, "mean_difference": 0.18, "mean_absolute_difference_as_percent_of_the_mean_size": 3.2, "mean_absolute_difference_in_changes_between_members_as_percent_of_their_mean_size": 6.6}, "PBEsol against r²SCAN": {"on_each_member's_sign": {"agree": 3, "disagree": 0}, "on_each_pair's_order": {"agree": 3, "disagree": 0}, "mean_difference": 0.107, "mean_absolute_difference_as_percent_of_the_mean_size": 5.7, "mean_absolute_difference_in_changes_between_members_as_percent_of_their_mean_size": 21.4}, "RPBE against r²SCAN": {"on_each_member's_sign": {"agree": 3, "disagree": 0}, "on_each_pair's_order": {"agree": 2, "disagree": 0, "too_close_to_tell": 1}, "mean_difference": -0.483, "mean_absolute_difference_as_percent_of_the_mean_size": 8.6, "mean_absolute_difference_in_changes_between_members_as_percent_of_their_mean_size": 13.1}}}]}